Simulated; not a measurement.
{"property": "ideal shear strength", "host": "CaF2", "host_structure": "fluorite-type", "load": "shear on (0 0 1) along [1 0 0]", "series": ["Ideal strengths of fluorite-type CaF2", "The ideal strength of fluorite-type crystals in shear on (0 0 1) along [1 0 0]"], "definition": "The crystal's (0 0 1) planes, whose normal is z, are sheared evenly towards [1 0 0], which is x, with its atoms and the other five stresses relaxed. The ideal strength is the first peak of the true stress against the engineering strain, along a path that keeps the cell's periodicity and the symmetry that the load leaves. It is an upper bound for a crystal with no defects, and real ones usually fail far below it.", "method": "r²SCAN, PBEsol and RPBE each relaxed the crystal and followed its own path, in VASP 6.6.1 (a patched build), in a cell of 3 atoms with 512 k-points and Gaussian smearing of 0.07 eV. All values are from plane waves to 600 eV and the PAW datasets Ca_sv_GW and F_GW_new. Stresses were corrected for the basis's Pulay stress. An optimiser of ours relaxed whatever the load's symmetry leaves free, until what was left should change the stress by about 1% or 0.02 GPa, though a point, even the peak, can be some 6% high where the crystal is about to give way. The highest point was then nudged, within that symmetry, and relaxed again more tightly. A fall of under 2% or 0.03 GPa isn't counted as a peak. The peak is the highest calculated point, so its strain can be off by half a step, and its stress can be about 2% low. HSE06 is a single point at r²SCAN's peak, on 125 k-points. Its stress is the slope of its energy along that path, with r²SCAN's change to the finer mesh added, so it only estimates its own peak. The runs had no spin. r²SCAN's path was tested near its highest stress, and further back if it was unstable there. The test took the phonons by finite displacements (Phonopy), at the 8 wavevectors of a supercell of 24 atoms with 24 k-points, and long waves in every direction from the elastic constants under that stress. It misses instabilities at other wavevectors, and any that has healed by that strain. Wavevectors are in the conventional cell's reciprocal vectors. A long wave's stiffness isn't given where a phonon at Γ is imaginary. Gaps are those on the k-mesh. There is no spin–orbit coupling, zero-point motion or temperature.", "known_errors": "On the cases calculated so far, the main method missed its check against published measurements, most of them taken from abstracts or at second hand: a crystal's lowest limit in shear differed from the stress at an indenter's first pop-in by 38% (1.9 GPa) at the median of 22 crystals, and was the higher in 12, and the order was right in 83% of the pairs whose measurements differ by over 30%. In a sample of cases, a finer k-mesh with less smearing moved most peaks by under 1%, but several metals' by up to 7%. Where a curve pauses, the mesh can also decide whether that pause counts as the first peak, and so change the value severalfold. Single points in a second code, our DFT code, on the same structures gave most peak stresses within 2%, and all over 1 GPa within 6%. Where PBEsol's peak was estimated in the same way as HSE06's, as a test, it missed that functional's own by 1% at the median, but by over 10% in a few cases.", "peak_stress_GPa": {"r2SCAN": 11.1, "PBEsol": 10.0, "RPBE": 6.37, "HSE06": 10.3}, "agreement": "The methods span 4.73 GPa, or 50% of their mean size.", "strain_at_the_peak_percent": {"r2SCAN": 42.0, "PBEsol": 42.0, "RPBE": 42.0}, "how_the_path_ends": {"r2SCAN, PBEsol and RPBE": "The stress passes through a smooth peak."}, "earlier_instability": "In r²SCAN the path becomes unstable at about 20.7% strain and 7.17 GPa, which is 64% of its highest stress, by a soft phonon at q = (0, 0, 1). Beyond that the crystal would leave this path. It may fail there, or turn into a less symmetric form that carries more, which wasn't followed.", "peak_stress_over_modulus_under_this_load_r2SCAN": 0.315, "unstrained_crystal": {"space_group": "Fm-3m (225)", "conventional_cell_to_which_the_indices_refer": {"r2SCAN": {"a_ang": 5.435}, "PBEsol": {"a_ang": 5.418}, "RPBE": {"a_ang": 5.608}}, "modulus_under_this_load_from_the_elastic_constants_r2SCAN_GPa": 35, "the_same_from_a_parabola_through_the_path's_first_three_points_r2SCAN_GPa": 35, "structure_r2SCAN": {"cell_ang": [[0.0, 2.717, 2.717], [2.717, 0.0, 2.717], [2.717, 2.717, 0.0]], "atoms_ang": ["Ca 0.000 0.000 0.000", "F 1.359 1.359 1.359", "F 4.076 4.076 4.076"]}}, "path_r2SCAN": {"columns": ["strain_percent", "stress_GPa", "energy_meV_per_atom", "volume_change_percent", "strain_along_z_percent", "the_Ca–F_bond_that_stretches_most_ang", "gap_eV"], "rows": ["0.0 | 0.0 | 0.0 | 0.0 | 0.0 | 2.353 | 8.04", "1.4 | 0.49 | 0.3 | 0.0 | 0.0 | 2.362 | 8.04", "3.5 | 1.23 | 1.8 | 0.1 | 0.0 | 2.374 | 8.04", "7.0 | 2.46 | 7.2 | 0.2 | 0.1 | 2.397 | 8.03", "10.5 | 3.7 | 16.3 | 0.5 | 0.1 | 2.421 | 8.01", "14.0 | 4.91 | 29.0 | 0.8 | 0.3 | 2.447 | 7.99", "17.5 | 6.12 | 45.2 | 1.2 | 0.5 | 2.475 | 7.95", "21.0 | 7.27 | 64.9 | 1.8 | 0.8 | 2.506 | 7.89", "24.5 | 8.36 | 88.0 | 2.6 | 1.3 | 2.539 | 7.82", "28.0 | 9.31 | 114.4 | 3.5 | 2.0 | 2.574 | 7.7", "31.5 | 10.1 | 143.5 | 4.5 | 2.9 | 2.612 | 7.57", "35.0 | 10.7 | 175.0 | 5.7 | 3.9 | 2.651 | 7.41", "38.5 | 11.0 | 208.0 | 7.0 | 5.1 | 2.693 | 7.25", "42.0 | 11.1 | 241.5 | 8.5 | 6.4 | 2.737 | 7.08", "45.5 | 11.0 | 275.1 | 10.0 | 7.8 | 2.783 | 6.92", "49.0 | 10.6 | 308.0 | 11.6 | 9.1 | 2.83 | 6.75"]}, "tests_of_stability_r2SCAN": {"columns": ["strain_percent", "lowest_phonon", "stiffness_of_the_softest_long_wave_GPa"], "rows": ["21.0 | 0.53i THz at q = (0, 0, 1) | 12.2", "24.5 | 1.98i THz at q = (0, 0, 1) | 5.8", "28.0 | 2.71i THz at q = (0, 1, 0) | –", "31.5 | 3.31i THz at q = (0, 1, 0) | –", "35.0 | 3.92i THz at Γ | –"]}, "path_PBEsol_strain_percent_and_stress_GPa": "0.0 0.0; 1.4 0.45; 3.5 1.14; 7.0 2.29; 10.5 3.44; 14.0 4.57; 17.5 5.67; 21.0 6.75; 24.5 7.7; 28.0 8.55; 31.5 9.25; 35.0 9.75; 38.5 10.0; 42.0 10.0; 45.5 9.89; 49.0 9.55", "path_RPBE_strain_percent_and_stress_GPa": "0.0 0.0; 1.4 0.32; 3.5 0.8; 7.0 1.59; 10.5 2.36; 14.0 3.11; 17.5 3.82; 21.0 4.49; 24.5 5.08; 28.0 5.57; 31.5 5.97; 35.0 6.23; 38.5 6.35; 42.0 6.37; 45.5 6.28; 49.0 6.05", "at_the_highest_stress_r2SCAN": {"space_group": "C2/m (12)", "stresses_xx_yy_zz_yz_xz_xy_GPa_tension_positive": [0.01, 0.01, 0.0, 0.0, 11.1, 0.0], "bonds_in_the_cell_with_their_lengths_unstrained_and_here_ang": ["4 Ca–F: 2.35 to 2.74", "2 F–F: 2.72 to 3.11", "1 F–F: 2.72 to 2.96", "2 F–F: 2.72 to 2.70", "1 F–F: 2.72 to 2.62", "4 Ca–F: 2.35 to 2.21"], "structure": {"cell_ang": [[1.141, 2.791, 2.891], [3.839, 0.0, 2.891], [2.698, 2.791, 0.0]], "atoms_ang": ["Ca 0.000 0.000 0.000", "F 1.920 1.310 1.445", "F 5.759 4.271 4.336"]}}, "gaps_there_on_HSE06's_mesh_eV": {"HSE06": 8.45, "r2SCAN": 7.1}, "run_times": ["r²SCAN relaxation of the crystal, in VASP (3 atoms): 102 s on 16 vCPUs (AMD EPYC).", "r²SCAN relaxations along the path, in VASP (3 atoms): 496 s on 16 vCPUs (AMD EPYC).", "HSE06 single point at the peak, in VASP (3 atoms): 323 s on 32 vCPUs (AMD EPYC).", "r²SCAN single point at the peak, in VASP (3 atoms): 15 s on 16 vCPUs (AMD EPYC).", "r²SCAN phonons and stiffness of the unstrained crystal, in VASP (24 atoms): 452 s on 32 vCPUs (AMD EPYC).", "r²SCAN phonons and stiffness of the strained crystal, in VASP, 5 runs (24 atoms): 667 to 910 s each on 32 vCPUs (AMD EPYC, Intel Xeon).", "PBEsol relaxation of the crystal, in VASP (3 atoms): 12 s on 16 vCPUs (AMD EPYC).", "PBEsol relaxations along the path, in VASP (3 atoms): 243 s on 16 vCPUs (AMD EPYC).", "RPBE relaxation of the crystal, in VASP (3 atoms): 18 s on 16 vCPUs (AMD EPYC).", "RPBE relaxations along the path, in VASP (3 atoms): 252 s on 16 vCPUs (AMD EPYC)."]}